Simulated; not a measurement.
{"formula": "Ra2VS4", "space_group": "P2_1/m", "property": "magnetic ground state among collinear orders", "method": {"name": "r²SCAN+rVV10", "program": "dft", "known_error": "On insulators without a U in our tests, it told rightly whether a magnet has a net moment or is an antiferromagnet in 124 of 135, missed measured ordered moments by 0.4 μB on average, and gave an order to 9 of 22 that really have none."}, "notes": ["The moments are spins alone, and a site's is that within a sphere whose radius is about 0.4 of its atom's shortest bond.", "The values with spin–orbit coupling rest on a further run, with no atom moved and the spins started along c. All the others leave it out.", "Nearly all the compounds of Ra from which the hull is built are copies of like elements' compounds, so a missing competing phase is likelier than usual.", "Without a U, the gap in r²SCAN+rVV10 of a compound with moments on an open d shell can be several times too narrow."], "caution": "Some of these results are doubtful; see the notes after them.", "values": {"magnetic_order": "antiferromagnetic", "kind_of_order_is_decided_in_this_method": true, "net_moment_μB_per_formula_unit": 0.0, "site_moments_μB": {"V": [0.85, -0.85]}, "with_spin_orbit": {"sizes_of_spin_moments_μB": {"V": 0.85}}, "without_it_on_the_same_k_points": {"sizes_of_spin_moments_μB": {"V": 0.85}}, "list_of_orders": [{"order": "the ground state's order (spins opposed in half of the V–V pairs at 5.84 Å, half at 5.99 Å and half at 6.50 Å)", "energy_meV_per_magnetic_atom": -54}, {"order": "spins opposed in all of the V–V pairs at 5.84 Å, none at 5.99 Å and none at 6.50 Å", "energy_meV_per_magnetic_atom": -53}, {"order": "spins opposed in all of the V–V pairs at 5.84 Å, all at 5.99 Å and none at 6.50 Å", "energy_meV_per_magnetic_atom": -53}, {"order": "spins opposed in none of the V–V pairs at 5.84 Å, all at 5.99 Å and none at 6.50 Å", "energy_meV_per_magnetic_atom": -51}, {"order": "parallel spins", "energy_meV_per_magnetic_atom": 0}]}, "structure": {"cell": {"a": 6.748, "b": 6.761, "c": 9.306, "beta": 109.95}, "sites": [["Ra", "2e", 0.1792, 0.25, 0.4099], ["Ra", "2e", 0.2963, 0.25, 0.9681], ["V", "2e", 0.6906, 0.25, 0.7786], ["S", "2e", 0.8464, 0.25, 0.033], ["S", "2e", 0.9138, 0.25, 0.6509], ["S", "4f", 0.524, 0.0027, 0.285]], "relaxed_in": "r²SCAN+rVV10", "starting_structure": "a guess, made by putting other elements into another crystal's structure, with its cell estimated from like compounds, by learned potentials and a fit to DFT's volumes"}, "ground_state": {"method": "r²SCAN+rVV10", "program": "dft", "energy_above_hull_meV_per_atom": 0}, "notes_on_the_results": {"notes": ["By their coarse meshes of k-points, the list's energies can be several meV off.", "Spins are opposed in half of the V–V pairs at 5.84 Å and in half at 5.99 Å. The spins form alternating (110) layers, 4.6 Å apart.", "This is the lowest state found from 11 collinear starts. The list's distances and energies, per V, are from rougher runs with fewer k-points, on the structure to which parallel spins first relaxed. With the full k-points, and relaxed only where that promised a gain, this state lies 25 meV per V below parallel spins. Relaxing this order promised next to no gain, so its structure is the one to which the parallel start relaxed. The list leaves out further states, from −51 up. In the list, the states at −51 and 0 are metals."]}}